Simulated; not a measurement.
{"series": "The 180° wall on (010), with the tetragonal pattern kept and the polar layers in register, moving so that each oxygen stays within its own tetrahedron of cations, with Si in place of a cation paired with a vacancy of O, neutral, at (0, 0, 0) and (0.25, −0.25, 0.25) of the non-polar parent's cell, in a supercell of 216 sites", "what_changes": "the crystal", "about": "These values are gathered from the members' own records, and the series may have further members that aren't given here. A pair of members is compared in the methods that have both. The methods disagree on it if two put it in opposite orders, each by more than any stated margin, and it's otherwise too close to tell if one is within that margin. Signs are counted likewise. A percentage is null where the mean size is within the margin. Agreement between methods doesn't show that they're right.", "quantities": [{"quantity": "the defect's binding energy to the wall, in eV", "methods_and_checks": ["Plane-wave PAW DFT at 0 K in the DFT code. The structures are r²SCAN+rVV10's, and the other methods are single points on those, scaled to their own lattices. No measured binding energy was found. In cells of 1.5 to 2.25 times the area, those of 54 cases in wurtzites changed on average by 7% of their mean size (one more took another form), three in PbTiO₃ by 27% and nine in HfO₂ by 23%."], "members": [{"member": "HfO₂", "note": "Deep in A the defect shifted 1 of the rows beside it by over a third of a reversal. Deep in B the defect shifted 1 of the rows beside it by over a third of a reversal. At 2 of its places the flat wall was no minimum, and all or part of it moved with no barrier.", "r²SCAN+rVV10": 0.868, "r²SCAN": 0.78, "PBEsol": 0.796, "LDA": 0.89, "HSE06": 0.76}, {"member": "Hf₀.₅Zr₀.₅O₂ (ordered, in planes that alternate along c)", "note": "Deep in A the defect shifted 1 of the rows beside it by over a third of a reversal. Deep in B the defect shifted 1 of the rows beside it by over a third of a reversal. At 2 of its places the flat wall was no minimum, and all or part of it moved with no barrier.", "r²SCAN+rVV10": 0.765, "r²SCAN": 0.681, "PBEsol": 0.703, "LDA": 0.792, "HSE06": 0.667}], "agreement": {"margin": 0.02, "all methods": {"on_each_member's_sign": {"agree": 2, "disagree": 0}, "on_each_pair's_order": {"agree": 1, "disagree": 0}}, "r²SCAN against r²SCAN+rVV10": {"on_each_member's_sign": {"agree": 2, "disagree": 0}, "on_each_pair's_order": {"agree": 1, "disagree": 0}, "mean_difference": -0.086, "mean_absolute_difference_as_percent_of_the_mean_size": 10.5, "mean_absolute_difference_in_changes_between_members_as_percent_of_their_mean_size": 3.9}, "PBEsol against r²SCAN+rVV10": {"on_each_member's_sign": {"agree": 2, "disagree": 0}, "on_each_pair's_order": {"agree": 1, "disagree": 0}, "mean_difference": -0.067, "mean_absolute_difference_as_percent_of_the_mean_size": 8.2, "mean_absolute_difference_in_changes_between_members_as_percent_of_their_mean_size": 9.7}, "LDA against r²SCAN+rVV10": {"on_each_member's_sign": {"agree": 2, "disagree": 0}, "on_each_pair's_order": {"agree": 1, "disagree": 0}, "mean_difference": 0.0245, "mean_absolute_difference_as_percent_of_the_mean_size": 3.0, "mean_absolute_difference_in_changes_between_members_as_percent_of_their_mean_size": 4.9}, "HSE06 against r²SCAN+rVV10": {"on_each_member's_sign": {"agree": 2, "disagree": 0}, "on_each_pair's_order": {"agree": 1, "disagree": 0}, "mean_difference": -0.103, "mean_absolute_difference_as_percent_of_the_mean_size": 12.6, "mean_absolute_difference_in_changes_between_members_as_percent_of_their_mean_size": 9.7}}}, {"quantity": "the highest climb to pass the defect, in the harder direction, less the clean wall's barrier, in eV", "methods_and_checks": ["Plane-wave PAW DFT at 0 K in the DFT code. The structures are r²SCAN+rVV10's, and the other methods are single points on those, scaled to their own lattices. These barriers are for a periodic cell, and none has been checked against a measurement. In AlN eight defects' effects on one changed by 100% of their mean size, on average, in a cell of twice the area."], "members": [{"member": "HfO₂", "note": "Deep in A the defect shifted 1 of the rows beside it by over a third of a reversal. Deep in B the defect shifted 1 of the rows beside it by over a third of a reversal. At 2 of its places the flat wall was no minimum, and all or part of it moved with no barrier. The wall rested on only one side of the defect, so no band passes it, and the highest climb is only an estimate from the clean barrier. Switching carries one part of the defect along, and a wall that leaves it behind wasn't calculated. The LDA's value may leave out a well halfway through the step.", "r²SCAN+rVV10": 1.273, "r²SCAN": 1.185, "PBEsol": 1.186, "LDA": 1.296, "HSE06": 1.144}, {"member": "Hf₀.₅Zr₀.₅O₂ (ordered, in planes that alternate along c)", "note": "Deep in A the defect shifted 1 of the rows beside it by over a third of a reversal. Deep in B the defect shifted 1 of the rows beside it by over a third of a reversal. At 2 of its places the flat wall was no minimum, and all or part of it moved with no barrier. The wall rested on only one side of the defect, so no band passes it, and the highest climb is only an estimate from the clean barrier. Switching carries one part of the defect along, and a wall that leaves it behind wasn't calculated. The LDA's value may leave out a well halfway through the step.", "r²SCAN+rVV10": 1.195, "r²SCAN": 1.137, "PBEsol": 1.046, "LDA": 1.154, "HSE06": 1.118}], "agreement": {"margin": 0.02, "all methods": {"on_each_member's_sign": {"agree": 2, "disagree": 0}, "on_each_pair's_order": {"agree": 1, "disagree": 0}}, "r²SCAN against r²SCAN+rVV10": {"on_each_member's_sign": {"agree": 2, "disagree": 0}, "on_each_pair's_order": {"agree": 1, "disagree": 0}, "mean_difference": -0.073, "mean_absolute_difference_as_percent_of_the_mean_size": 5.9, "mean_absolute_difference_in_changes_between_members_as_percent_of_their_mean_size": 38.5}, "PBEsol against r²SCAN+rVV10": {"on_each_member's_sign": {"agree": 2, "disagree": 0}, "on_each_pair's_order": {"agree": 1, "disagree": 0}, "mean_difference": -0.118, "mean_absolute_difference_as_percent_of_the_mean_size": 9.6, "mean_absolute_difference_in_changes_between_members_as_percent_of_their_mean_size": 79.5}, "LDA against r²SCAN+rVV10": {"on_each_member's_sign": {"agree": 2, "disagree": 0}, "on_each_pair's_order": {"agree": 1, "disagree": 0}, "mean_difference": -0.009, "mean_absolute_difference_as_percent_of_the_mean_size": 2.6, "mean_absolute_difference_in_changes_between_members_as_percent_of_their_mean_size": 82.1}, "HSE06 against r²SCAN+rVV10": {"on_each_member's_sign": {"agree": 2, "disagree": 0}, "on_each_pair's_order": {"agree": 1, "disagree": 0}, "mean_difference": -0.103, "mean_absolute_difference_as_percent_of_the_mean_size": 8.3, "mean_absolute_difference_in_changes_between_members_as_percent_of_their_mean_size": 66.7}}}]}